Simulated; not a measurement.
{"property": "nucleation of a metal on a surface: a small cluster, flat against heaped", "metal": "Mo", "atoms": 6, "substrate": "bare TiC(100)", "series": ["Mo clusters on bare TiC(100), by the number of atoms", "Clusters of 6 atoms on bare TiC(100), by the metal", "Clusters of 6 Mo atoms, by the substrate"], "slab": "The slab was cut from the bulk crystal, with 4 atomic layers. The lowest 2 are held at the bulk's places. Its cell has 104 atoms. ", "method": "Plane-wave PAW DFT, with a dipole correction, a 3×3 k-mesh and 0.15 eV of Gaussian smearing, from which the energies are extrapolated to none. r²SCAN+rVV10 (cutoff 450 eV) chose the structures. RPBE (420 eV) and PBEsol (420 eV) relaxed those again wherever they give a value, with no wider search. All are on r²SCAN+rVV10's lattice. In the DFT code each final energy had a search for lower electronic states with collinear spins, which doesn't try every magnetic order. There is no spin–orbit, zero-point or thermal term, and no vibrations were calculated. The free atom is in each method's lowest state, which needn't be the real atom's.", "search": "The learned potentials PET-MAD-S v1.6.0 and PET-OMat-S v1.0.0 (with D3) and a third one relaxed 510 random, grown and altered starts, and any that split or came within 4.3 Å of its periodic image was dropped. r²SCAN+rVV10 at 450 eV on a 2×2 k-mesh shifted off Γ began to relax 22 of their low structures, and went on with 6, of which 3 had the full settings. A potential also chose some of the relaxations' steps, but every structure here ends on DFT's own forces (at most 0.06 eV/Å, or 0.08 in the other relaxed methods).", "definitions": "A cluster is heaped if an atom sits on top of others, or stands over 1.2 Å above one and clearly further from the slab, so an upright one counts. Any other is called flat, and can be tilted, puckered or even three-dimensional. Either may be a saddle. One under which a bond of the slab has parted counts apart, as reacted. Reactions, alloying and defects weren't searched for. But for their difference, the energies are of the lower of flat and heaped, and a positive binding is a gain.", "known_errors": "This method missed our own marks against measurements. In r²SCAN+rVV10, dimers' binding on metals had a median error of 47% (0.09 eV; always guessing the measured median gives 34%), too strong in 6 of 14, with the right sign in 10 of 11 changes over 0.1 eV. Lone atoms' binding, nearly all on metals, had a median error of 26% (0.53 eV; always guessing the measured median gives 15%), too strong in 21 of 26, with the right sign in 48 of 62 changes over 0.1 eV. Whether the flat cluster of six is the lower gave the observed wetting in 50 of 59 pairs, and wrongly said 'wets' in 9 and 'does not wet' in 0, while guessing that metals alone are wetted gets 50. No nitride, silica or passivated face was among these. A search of twice the effort from another seed, on 25 random pairs of this sort, ended over 0.1 eV lower for 8 of 129 structures and as much higher for 1 (by at most 1.2 eV, or 11% of that one's binding against free atoms). It found 6 forms that the first hadn't, and missed 3. With a denser mesh (and a metal one layer thicker) or a wider sheet, the binding per atom of 12 clusters of four against free atoms moved by at most 0.09 eV (2%). Heaped less flat moved by at most 0.11 eV (10% of its mean size), but for one case whose new search missed the lowest heap, by 2.0 eV.", "doubts": ["Some of these results are doubtful; see the notes after them."], "energies_eV": {"heaped less flat, for the whole cluster (positive if flat is lower)": {"r²SCAN+rVV10": 1.52, "RPBE": 1.25, "PBEsol": 1.51}, "binding per atom, against lone adatoms": {"r²SCAN+rVV10": 1.21, "RPBE": 1.16, "PBEsol": 1.27}, "binding of the last atom, against a lone adatom": {"r²SCAN+rVV10": 1.97, "RPBE": 1.62, "PBEsol": 1.97}, "energy per atom over the bulk metal": {"r²SCAN+rVV10": 1.47, "RPBE": 1.33, "PBEsol": 1.41}, "binding per atom, against free atoms": {"r²SCAN+rVV10": 4.51, "RPBE": 4.32, "PBEsol": 5.71}, "binding against two clusters, of 4 and 2 atoms": {"r²SCAN+rVV10": 1.82, "RPBE": 1.53, "PBEsol": 1.75}, "binding against two clusters, of 3 and 3 atoms": {"r²SCAN+rVV10": 3.15, "RPBE": 2.67, "PBEsol": 2.97}}, "agreement_on_the_sign": {"heaped less flat, for the whole cluster (positive if flat is lower)": "all 3 methods agree", "binding per atom, against lone adatoms": "all 3 methods agree"}, "structures_in_r²SCAN+rVV10": {"surface_cell_ang": [[11.02, 0.0], [0.0, 11.02]], "flat": {"shape": "planar", "raised_atoms": 0, "distances_between_neighbours_ang": [2.24, 2.24, 2.37, 2.6, 2.61, 2.78, 2.79, 3.16, 3.16], "each_atom's_nearest_in_the_slab_ang": ["C 2.03", "C 1.99", "C 1.97", "C 2.08", "C 2.09", "C 1.98"], "heights_over_the_clean_slab's_highest_atom_but_H_ang": [1.97, 2.01, 1.88, 2.1, 2.1, 2.01], "largest_move_of_a_slab_atom_but_H_ang": 0.19, "bader_charge_e": 1.17, "atoms'_Hirshfeld_moments_muB": [0.2, 0.5, 0.8, 0.5, 0.6, 0.4], "moment_of_the_cell_muB": 3.5, "work_function_eV": 3.81, "binding_within_the_cluster_lifted_off_and_frozen_eV": 12.01, "binding_of_that_frozen_cluster_to_the_slab_eV": 15.06, "distance_to_its_periodic_image_ang": 5.5, "atoms_from_its_middle_ang": ["Mo 0.50 0.74 -0.04", "Mo 3.00 -0.48 0.00", "Mo -0.81 -1.22 -0.13", "Mo 1.59 -2.22 0.09", "Mo -2.66 0.60 0.09", "Mo -1.61 2.58 0.00"], "nearest_slab_atoms_ang": ["C -0.93 -1.40 -2.09", "C -1.74 2.92 -1.96", "C 3.36 -0.48 -1.96", "C 0.79 1.18 -2.00", "C 1.65 -3.04 -1.82", "C -3.44 0.36 -1.83", "Ti 1.21 -0.92 -2.18", "Ti -1.32 0.76 -2.18", "Ti 0.41 3.37 -2.10", "Ti 2.95 1.69 -2.09", "Ti -0.50 -3.53 -2.12", "Ti -3.07 -1.83 -2.12", "Ti -3.91 2.51 -2.08", "Ti 3.81 -2.65 -2.08", "Ti 5.47 -0.06 -2.11", "Ti -2.19 5.05 -2.13"]}, "heaped": {"shape": "three-dimensional", "raised_atoms": 1, "distances_between_neighbours_ang": [2.42, 2.43, 2.48, 2.48, 2.49, 2.52, 2.56, 2.58, 2.66], "each_atom's_nearest_in_the_slab_ang": ["C 2.00", "C 2.03", "C 2.01", "Ti 3.87", "C 2.02", "C 1.98"], "heights_over_the_clean_slab's_highest_atom_but_H_ang": [1.92, 2.07, 2.03, 3.76, 2.09, 2.02], "largest_move_of_a_slab_atom_but_H_ang": 0.2, "bader_charge_e": 1.14, "atoms'_Hirshfeld_moments_muB": [-0.2, 0.5, 0.2, -0.1, -0.1, 1.3], "moment_of_the_cell_muB": 1.8, "work_function_eV": 3.73, "binding_within_the_cluster_lifted_off_and_frozen_eV": 11.68, "binding_of_that_frozen_cluster_to_the_slab_eV": 13.88, "distance_to_its_periodic_image_ang": 6.9, "atoms_from_its_middle_ang": ["Mo -0.01 -1.31 -0.40", "Mo -2.18 0.21 -0.25", "Mo 1.31 0.88 -0.28", "Mo -0.48 0.43 1.45", "Mo -0.76 2.25 -0.22", "Mo 2.12 -2.46 -0.29"], "nearest_slab_atoms_ang": ["C 2.46 -3.14 -2.12", "C -0.12 -1.48 -2.38", "C 1.67 1.10 -2.25", "C -0.93 2.81 -2.16", "C -2.66 0.23 -2.22", "Ti 2.11 -1.00 -2.46", "Ti -0.51 0.63 -2.42", "Ti 0.31 -3.63 -2.39", "Ti -2.26 -1.96 -2.42", "Ti 1.25 3.27 -2.40", "Ti -3.11 2.40 -2.40", "Ti 4.64 -2.73 -2.42", "Ti 3.80 1.54 -2.45"]}}, "lone_adatom": {"binding_against_the_free_atom_eV": {"r²SCAN+rVV10": 3.3, "RPBE": 3.16, "PBEsol": 4.44}, "in_r²SCAN+rVV10": {"each_atom's_nearest_in_the_slab_ang": ["C 1.94, C 1.94"], "heights_over_the_clean_slab's_highest_atom_but_H_ang": [1.61], "largest_move_of_a_slab_atom_but_H_ang": 0.33, "bader_charge_e": 0.59, "atoms'_Hirshfeld_moments_muB": [0.0], "moment_of_the_cell_muB": 0.0, "work_function_eV": 3.85}}, "free_atom's_unpaired_electrons": {"r²SCAN+rVV10": 6.0, "RPBE": 6.0, "PBEsol": 6.0}, "bulk_metal_cohesive_energy_eV": {"r²SCAN+rVV10": 5.99, "RPBE": 5.65, "PBEsol": 7.12}, "clean_slab_in_r²SCAN+rVV10": {"work_function_eV": 4.5}, "other_runs": "Those of the lone adatom, the clean slab and the other references are in this pair's record of two atoms, and each smaller cluster's in its own.", "notes_on_the_results": {"doubts": ["With 3 Mo a reacted structure lies lower in r²SCAN+rVV10, so the intact ones that the energies use are only metastable.", "The program questioned the state or energy of the flat cluster of 5 in r²SCAN+rVV10 (reoriented_spins)."]}, "run_times": ["relaxations with a learned potential, and not DFT, 5 runs (110 atoms): 2 to 29 s each on one shared H100.", "search for a cluster's structures on the learned potential PET-MAD-S v1.6.0 (110 atoms): 757 s on 8 vCPUs (AMD EPYC).", "search for a cluster's structures on the learned potential PET-OMat-S v1.0.0 (110 atoms): 610 s on 8 vCPUs (AMD EPYC).", "r²SCAN+rVV10 points of a first look at a cluster, in the DFT code, 9 runs (110 atoms): 141 to 754 s each on 16 vCPUs (AMD EPYC, Intel Xeon).", "r²SCAN+rVV10 points of a first look at a cluster (first steps chosen on PET-MAD-S v1.6.0, corrected to them), in the DFT code, 6 runs (110 atoms): 168 to 435 s each on 16 vCPUs (AMD EPYC, Intel Xeon).", "r²SCAN+rVV10 points of a first look at a cluster (first steps chosen on PET-OMat-S v1.0.0, corrected to them), in the DFT code, 7 runs (110 atoms): 139 to 316 s each on 16 vCPUs (AMD EPYC, Intel Xeon).", "r²SCAN+rVV10 points that relax a cluster (first steps chosen on PET-MAD-S v1.6.0, corrected to them), in the DFT code, 3 runs (110 atoms): 117 to 712 s each on 16 vCPUs (AMD EPYC, Intel Xeon).", "r²SCAN+rVV10 points that relax a cluster, in the DFT code (110 atoms): 193 s on 16 vCPUs (AMD EPYC).", "r²SCAN+rVV10 points that relax a cluster, with the search for lower states, in the DFT code (110 atoms): 1,525 s on 32 vCPUs (AMD EPYC).", "r²SCAN+rVV10 points that relax a cluster, with the search for lower states (first steps chosen on PET-MAD-S v1.6.0, corrected to them), in the DFT code, 2 runs (110 atoms): 433 to 824 s each on 32 vCPUs (AMD EPYC).", "RPBE points that relax a cluster, with the search for lower states (first steps chosen on PET-MAD-S v1.6.0, corrected to them), in the DFT code, 2 runs (110 atoms): 530 to 759 s each on 32 vCPUs (AMD EPYC, Intel Xeon).", "PBEsol points that relax a cluster, with the search for lower states (first steps chosen on PET-MAD-S v1.6.0, corrected to them), in the DFT code, 2 runs (110 atoms): 393 to 1,215 s each on 32 vCPUs (Intel Xeon).", "r²SCAN+rVV10 single points of a cluster lifted off its slab, with the search for lower states, in the DFT code, 2 runs (6 atoms): 281 to 397 s each on 8 vCPUs (AMD EPYC, Intel Xeon)."]}